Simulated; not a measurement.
{"formula": "CsSnPO4", "space_group": "Pnma", "property": "Bader charges", "method": {"name": "r²SCAN, with Bader's analysis of the density", "program": "our DFT code", "known_error": "In our tests on over 100 crystals, our DFT code's and VASP's mean charges of an element differed by 0.01 e in the median, and by about 0.3 e at most, in perchlorates, where our DFT code's match a calculation with all the electrons."}, "notes": ["Sites are numbered by element in the order of the structure's list, and are given only where an element's atoms differ by 0.05 e or more.", "A Bader charge is not an oxidation state: in a salt it's usually smaller, and in an alloy it also counts how the atoms share the space.", "Our own script averages the atoms' charges, and gives any maximum of the density on a bond between two like atoms of a non-metal or metalloid to those atoms.", "The values leave out spin–orbit coupling.", "The remaining notes are on the crystal's structure and ground state.", "The gap in r²SCAN is typically 20 to 30% too narrow, by our tests."], "values": {"mean_charges_e": {"Cs": 0.9, "Sn": 1.43, "P": 3.84, "O": -1.54}, "charges_of_unlike_sites_e": {"O1": -1.58, "O2": -1.53, "O3": -1.53}, "mean_basin_volumes_Å3": {"Cs": 38.0, "Sn": 25.2, "P": 2.8, "O": 17.2}}, "structure": {"cell": {"a": 16.132, "b": 5.503, "c": 6.245}, "sites": [["Cs", "4c", 0.1881, 0.25, 0.2299], ["Sn", "4c", 0.0234, 0.25, 0.778], ["P", "4c", 0.4021, 0.25, 0.1038], ["O", "4c", 0.353, 0.25, 0.8979], ["O", "4c", 0.498, 0.25, 0.0587], ["O", "8d", 0.1181, 0.5191, 0.7382]], "relaxed_in": "r²SCAN", "starting_structure": "a guess, made by putting other elements into another crystal's structure, and relaxing or resizing it with learned potentials"}, "ground_state": {"method": "r²SCAN", "program": "our DFT code", "energy_above_hull_meV_per_atom": 0, "magnetic_order": "none"}, "notes_on_the_results": {"notes": ["The basins leave out 3% of the cell, where the density is under 0.001 electrons per bohr³."]}, "run_times": {"this_property": ["Our DFT code, r²SCAN single point with Bader charges (28 atoms, 72 k-points): 25 s on 16 vCPUs (Intel Xeon)."]}}